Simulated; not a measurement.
{"formula": "Li6WAs4", "space_group": "P6_3mc", "property": "Bader charges", "method": {"name": "r²SCAN, with Bader's analysis of the density", "program": "our DFT code", "known_error": "In our tests on over 100 crystals, our DFT code's and VASP's mean charges of an element differed by 0.01 e in the median, and by about 0.3 e at most, in perchlorates, where our DFT code's match a calculation with all the electrons."}, "notes": ["Sites are numbered by element in the order of the structure's list, and are given only where an element's atoms differ by 0.05 e or more.", "A Bader charge is not an oxidation state: in a salt it's usually smaller, and in an alloy it also counts how the atoms share the space.", "Our own script averages the atoms' charges, and gives any maximum of the density on a bond between two like atoms of a non-metal or metalloid to those atoms.", "The values leave out spin–orbit coupling.", "The remaining notes are on the crystal's structure and ground state.", "The gap in r²SCAN is typically 20 to 30% too narrow, by our tests."], "values": {"mean_charges_e": {"Li": 0.88, "W": 0.76, "As": -1.5}, "charges_of_unlike_sites_e": {"As1": -1.59, "As2": -1.48}, "mean_basin_volumes_Å3": {"Li": 4.0, "W": 19.2, "As": 42.0}}, "structure": {"cell": {"a": 8.537, "c": 6.687}, "sites": [["Li", "6c", 0.1575, 0.8425, 0], ["Li", "6c", 0.466, 0.534, 0.3471], ["W", "2b", "1/3", "2/3", 0.7187], ["As", "2b", "1/3", "2/3", 0.0761], ["As", "6c", 0.1808, 0.8192, 0.6085]], "relaxed_in": "r²SCAN", "starting_structure": "a guess, made by putting other elements into another crystal's structure, and relaxing or resizing it with learned potentials"}, "ground_state": {"method": "r²SCAN", "program": "our DFT code", "energy_above_hull_meV_per_atom": 0, "magnetic_order": "none"}, "run_times": {"this_property": ["Our DFT code, r²SCAN single point with Bader charges (22 atoms, 150 k-points): 53 s on 4 vCPUs (Intel Xeon)."]}}